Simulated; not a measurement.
{"film": "amorphous In–Ga oxide (In:Ga = 1:1)", "defect": "an oxygen vacancy", "series": "Oxygen vacancies in amorphous In–Ga oxide (In:Ga = 1:1), from site to site", "method": "Plane-wave PAW DFT in our DFT code, at the one k-point (¼, ¼, ¼) and at the film's own fixed lattice. r²SCAN found the structures, with the middle of a smooth cutoff at 330 eV in the searches and then at 540 eV. HSE06, DD-PBE0 and HISS are single points at those structures, at 510 eV. DD-PBE0 has 1/ε∞ = 0.275 of exact exchange, by the film's calculated ε∞, and HISS is a double range-separated hybrid. An even number of electrons was relaxed without spin, and then tested for a lower magnetic state in r²SCAN, but in the hybrids only at saddles with a narrow gap. \"HSE06, relaxed\" is no single point, but has each structure converged again in HSE06. At each charge DFT relaxed starting structures about the site, and for a full shell that stayed there a learned potential proposed more. The lowest form at the site was taken, which needn't be the lowest in the cell. Where hops were searched, it then settled, step by step, into any lower minimum that it reaches with its electrons kept, either over less than 0.2 eV or, if that minimum is no hop away, by a way no higher than its lowest hop. Values are for the settled form unless they say otherwise. A vacancy lies at that O site of the perfect film which is left over when all O are matched to those by the least movement, so it can move while trapped electrons stay on some of the same metals. An ionised one often settles at another site, and its main level then includes that move. Annealing, which wasn't done, would let an ionised one find lower sites and the glass close up further about it, and so raise its levels. A hop moves an O or H by over 1.5 Å to another site, or changes what an H is bonded to. It keeps any trapped electrons at every minimum and saddle on its way, and in r²SCAN has a barrier back of at least 0.15 eV. Its barrier is r²SCAN's highest saddle over the start, with no zero-point energy or correction for images. Where it has several, those within 0.1 eV of that one were tested too, and some lower ones, as where its prefactor is large. Its rate adds the waiting time over any of them that lengthens the wait by a quarter or more in some method. An untested one may still be the slowest. A rate is along that one way, and counts no time in any minimum but the start. A hop's end may fall further. A single hop may be undone, so these aren't the activation energies of diffusion. Climbing-image nudged elastic bands (NEBs) ran towards the likeliest neighbouring minima. A saddle was sought at each hump, and any that converged was relaxed down both sides, until saddles, or NEBs with no hump, joined the two ends, or a few rounds had run. The lowest hops found are given, with each sort of end in turn. Rates are from harmonic transition-state theory with quantum modes and no thermal expansion, times Skodje and Truhlar's tunnelling factor for a parabolic barrier. A prefactor is one saddle's rate divided by exp(−barrier/kT), so it includes the zero-point energy, which the barrier leaves out. Every method's rate has r²SCAN's prefactor, in which any other mode within 15 cm⁻¹ of zero counts as 15. The modes are the whole cell's, at the lower cutoff. Structures and charges are r²SCAN's. In, Ga and Zn count as bonded to O within 2.65, 2.35 and 2.5 Å, and to H within 2.45, 2.2 and 2.25. A bond to O is broken or made if it passes that by 0.15 Å on both sides. Coordinates are in Å from the O, the vacant site, the H or the middle of two H.", "film's_making": "The film is modelled by 8 cubic, periodic and stoichiometric cells of 180 atoms, with no surface and no hydrogen of their own. A learned potential cooled each from a melt, at 10 K/ps from 1,900 to 700 K, at no pressure. r²SCAN relaxed the cells to zero pressure, though a cube keeps a shear stress of about 1 GPa, and aged them: it put a vacancy (neutral, and +2) or a proton at each O, or a hydride beside each metal atom, relaxed, undid that and relaxed again, and kept any form that was over 0.04 eV lower with no O–O or metal–metal bond. A wider search can still find lower ones. A sputtered or ALD film isn't made so, and its structure may differ.", "known_errors": "At 34 sites r²SCAN's search was repeated with twice the effort and another seed. Of their 50 lowest barriers, 37 stayed within 0.05 eV. The rest moved by a median of 24%, and three several-fold, mostly as the defect began in another form. At the full cutoff and with opposite finite differences, 12 hops' r²SCAN prefactors moved by 0.08 of a decade (root mean square; 20%), but the harmonic approximation itself wasn't tested. Converged again in cells eight times as large, in r²SCAN at the lower cutoff, 61 barriers moved by 0.10 eV (root mean square; 12% of their mean), and most where the defect rearranges the film widely. Nine more had saddles whose filled level lay over r²SCAN's conduction edge or within 0.3 eV of it, and at least four of those ionised. Even with their electrons kept at the defect, the nine fell by 25% on average (17% in HSE06 at those structures), and two by over 75%. At the same structures, 31 r²SCAN barriers differed in VASP by 0.05 eV (root mean square; 6%). Against the RPA at the same structures, 36 barriers of defects with H were on average 12% lower in r²SCAN, and 7 to 8% in HSE06 and DD-PBE0, while HISS's scattered by 12%. For 24 of bare vacancies, the root mean square difference was 5% in HSE06 and DD-PBE0, 10% in r²SCAN and 14% in HISS. ", "lab_check": "We found no measured barrier or rate that is known to be this defect's, so these values are unchecked. Models of films' anneals and transistors' drift that were built on like calculations have missed their tests against measurements.", "cell": {"atoms": "In36 Ga36 O108", "side_Å": 13.16, "film's_density_g/cm³": 6.02}, "site": "cell 8, site 73 (In2Ga), an O that was chosen at random, apart from its cell's others", "charges": [{"charge": "+2", "start": {"vacant_O_site_in_the_perfect_film,_which_isn't_the_chosen_one": {"its_metals_(and_how_many_O_each_has)": "In at 2.15 Å (6 O), In at 2.15 Å (5 O), In at 2.29 Å (5 O)", "Bader_charge_e": -1.3, "electron's_potential_energy_over_the_mean_at_O_eV": 0.43}}, "search": "28 relaxations at neighbouring places, 113 NEBs and 164 saddles, after pooling with another search in this cell", "hops": [{"hop": "the vacancy moves", "saddles_on_the_way": 4, "at_the_highest": "a rearrangement on the way", "film's_change": {"furthest_move": "O by 1.89 Å", "move_over_0.5_Å": "8 O and 4 Ga", "bonds_broken": "5 In–O and 4 Ga–O", "bonds_made": "3 In–O and 5 Ga–O"}, "saddle": {"its_unstable_mode_moves_most": "O", "moving_O's_metals": "Ga at 1.80 Å (4 O), In at 2.01 Å (5 O)", "atoms_within_3.5_Å_of_the_moving_O_xyz": "O 0.00 0.00 0.00; Ga 1.34 -0.48 1.09; In -1.96 -0.11 0.46; Ga 0.37 -2.11 -1.14; O -1.13 -1.33 -1.96; O -1.55 1.73 -1.36; O 1.40 -2.25 0.49; In -0.36 0.46 -2.63; O 2.84 0.32 0.33; O 1.44 0.33 2.70; O 1.77 -1.44 -2.11; O 1.50 1.40 -2.57; In 2.40 2.09 -0.82; O -2.51 -1.96 1.32", "imaginary_wavenumber_cm⁻¹": 90}, "end": {"metals_about_the_emptied_site": "InGa2"}, "end_over_the_start_eV": {"r²SCAN": 0.4, "HSE06": 0.32, "DD-PBE0": 0.31, "HISS": 0.3, "HSE06, relaxed": 0.34}, "barrier_eV": {"r²SCAN": 0.67, "HSE06": 0.59, "DD-PBE0": 0.58, "HISS": 0.56, "HSE06, relaxed": 0.6}, "barrier's_range_across_methods": {"eV": 0.11, "percent_of_their_mean": 18}, "zero-point_change_eV": 0.02, "other_saddles_that_slow_it": [{"over_r²SCAN's_highest_eV": {"r²SCAN": -0.02, "HSE06": 0.06, "DD-PBE0": 0.09, "HISS": 0.2}, "imaginary_wavenumber_cm⁻¹": 76, "zero-point_change_eV": -0.02, "prefactor_THz": {"100 °C": 3.2, "250 °C": 3.1, "400 °C": 3.0}}, {"over_r²SCAN's_highest_eV": {"r²SCAN": -0.05, "HSE06": 0.04, "DD-PBE0": 0.06, "HISS": 0.14}, "imaginary_wavenumber_cm⁻¹": 100, "zero-point_change_eV": -0.01, "prefactor_THz": {"100 °C": 4.3, "250 °C": 4.2, "400 °C": 4.2}}, {"over_r²SCAN's_highest_eV": {"r²SCAN": -0.07, "HSE06": -0.06, "DD-PBE0": -0.06, "HISS": -0.05}, "imaginary_wavenumber_cm⁻¹": 69, "zero-point_change_eV": 0.02, "prefactor_THz": {"100 °C": 1.8, "250 °C": 2.1, "400 °C": 2.3}}], "rates": {"100 °C": {"prefactor_THz": 2.0, "log10_of_the_rate_per_second": {"r²SCAN": 3.1, "HSE06": 3.5, "DD-PBE0": 3.3, "HISS": 2.2, "HSE06, relaxed": 3.3}, "range_in_decades": 1.3}, "250 °C": {"prefactor_THz": 2.4, "log10_of_the_rate_per_second": {"r²SCAN": 5.7, "HSE06": 5.9, "DD-PBE0": 5.8, "HISS": 5.1, "HSE06, relaxed": 5.8}, "range_in_decades": 0.8}, "400 °C": {"prefactor_THz": 2.6, "log10_of_the_rate_per_second": {"r²SCAN": 7.1, "HSE06": 7.3, "DD-PBE0": 7.2, "HISS": 6.7, "HSE06, relaxed": 7.2}, "range_in_decades": 0.6}}, "notes": ["Its rates count the other saddles given too, while the barrier and the prefactor beside them are those of r²SCAN's highest alone. A height over it is from single points at both saddles, as the search left them, with spin tested only at a narrow gap. Relaxed HSE06 takes HSE06's."]}, {"hop": "the vacancy moves", "saddles_on_the_way": 6, "at_the_highest": "a rearrangement on the way", "film's_change": {"furthest_move": "O by 2.03 Å", "move_over_0.5_Å": "18 O, 6 Ga and 7 In", "bonds_broken": "14 In–O and 5 Ga–O", "bonds_made": "11 In–O and 7 Ga–O"}, "saddle": {"its_unstable_mode_moves_most": "In", "moving_O's_metals": "Ga at 1.98 Å (5 O), In at 2.01 Å (5 O), In at 2.33 Å (6 O)", "atoms_within_3.5_Å_of_the_moving_O_xyz": "O 0.00 0.00 0.00; Ga 1.45 1.03 -0.87; In 0.26 -0.87 1.79; In 0.62 -1.89 -1.22; O 0.86 -0.12 -2.37; O 2.27 -1.63 0.32; O 0.33 2.45 -1.37; O -0.52 -2.68 0.86; O -0.25 2.24 1.93; In -2.74 1.13 -0.26; O 2.32 2.05 0.62; O -1.36 -2.23 -1.83; Ga -2.16 -2.38 -0.17; O -2.15 1.01 -2.27; O -3.31 -0.86 -0.40; O 3.23 0.47 -1.22", "imaginary_wavenumber_cm⁻¹": 70}, "end": {"metals_about_the_emptied_site": "In3Ga"}, "end_over_the_start_eV": {"r²SCAN": 0.16, "HSE06": 0.19, "DD-PBE0": 0.23, "HISS": 0.51, "HSE06, relaxed": 0.2}, "barrier_eV": {"r²SCAN": 1.13, "HSE06": 1.26, "DD-PBE0": 1.31, "HISS": 1.61, "HSE06, relaxed": 1.26}, "barrier's_range_across_methods": {"eV": 0.47, "percent_of_their_mean": 36}, "zero-point_change_eV": -0.07, "other_saddles_that_slow_it": [{"over_r²SCAN's_highest_eV": {"r²SCAN": -0.14, "HSE06": -0.23, "DD-PBE0": -0.26, "HISS": -0.35}, "imaginary_wavenumber_cm⁻¹": 99, "zero-point_change_eV": -0.02, "prefactor_THz": {"100 °C": 1.2, "250 °C": 1.0, "400 °C": 0.99}}], "rates": {"100 °C": {"prefactor_THz": 150.0, "log10_of_the_rate_per_second": {"r²SCAN": -1.6, "HSE06": -2.8, "DD-PBE0": -3.5, "HISS": -7.5, "HSE06, relaxed": -2.8}, "range_in_decades": 5.9}, "250 °C": {"prefactor_THz": 120.0, "log10_of_the_rate_per_second": {"r²SCAN": 2.3, "HSE06": 1.8, "DD-PBE0": 1.3, "HISS": -1.4, "HSE06, relaxed": 1.8}, "range_in_decades": 3.8}, "400 °C": {"prefactor_THz": 110.0, "log10_of_the_rate_per_second": {"r²SCAN": 4.5, "HSE06": 4.2, "DD-PBE0": 3.9, "HISS": 1.9, "HSE06, relaxed": 4.2}, "range_in_decades": 2.6}}, "notes": ["Its rates count the other saddle given too, while the barrier and the prefactor beside them are those of r²SCAN's highest alone. A height over it is from single points at both saddles, as the search left them, with spin tested only at a narrow gap. Relaxed HSE06 takes HSE06's."]}, {"hop": "the vacancy moves", "saddles_on_the_way": 7, "at_the_highest": "a rearrangement on the way", "film's_change": {"furthest_move": "O by 1.82 Å", "move_over_0.5_Å": "7 O and 2 Ga", "bonds_broken": "5 In–O and 2 Ga–O", "bonds_made": "2 In–O and 4 Ga–O"}, "saddle": {"its_unstable_mode_moves_most": "O", "moving_O's_metals": "Ga at 1.79 Å (4 O), In at 2.03 Å (5 O)", "atoms_within_3.5_Å_of_the_moving_O_xyz": "O 0.00 0.00 0.00; Ga 1.27 -0.51 -1.16; In -1.53 -0.19 1.32; Ga -1.40 -1.69 -1.60; O 0.45 -2.28 -1.54; O 1.23 0.88 -2.35; O -2.27 -1.78 0.08; Ga -0.62 1.41 -2.45; O -2.00 1.86 1.17; O 0.94 2.49 1.35; O 2.92 -0.65 -0.30; In 1.32 0.84 2.64; O -1.49 -0.28 -2.71; O -0.48 -0.14 3.14; O -0.15 3.01 -1.21; Ga -0.87 3.17 0.60", "imaginary_wavenumber_cm⁻¹": 137}, "end": {"metals_about_the_emptied_site": "In2Ga"}, "end_over_the_start_eV": {"r²SCAN": 0.88, "HSE06": 0.92, "DD-PBE0": 0.94, "HISS": 1.09, "HSE06, relaxed": 0.92}, "barrier_eV": {"r²SCAN": 1.24, "HSE06": 1.28, "DD-PBE0": 1.3, "HISS": 1.45, "HSE06, relaxed": 1.29}, "barrier's_range_across_methods": {"eV": 0.21, "percent_of_their_mean": 16}, "zero-point_change_eV": -0.04, "rates": {"100 °C": {"prefactor_THz": 11.0, "log10_of_the_rate_per_second": {"r²SCAN": -3.7, "HSE06": -4.2, "DD-PBE0": -4.6, "HISS": -6.5, "HSE06, relaxed": -4.4}, "range_in_decades": 2.8}, "250 °C": {"prefactor_THz": 9.4, "log10_of_the_rate_per_second": {"r²SCAN": 1.1, "HSE06": 0.7, "DD-PBE0": 0.4, "HISS": -0.9, "HSE06, relaxed": 0.5}, "range_in_decades": 2.0}, "400 °C": {"prefactor_THz": 9.0, "log10_of_the_rate_per_second": {"r²SCAN": 3.7, "HSE06": 3.4, "DD-PBE0": 3.2, "HISS": 2.1, "HSE06, relaxed": 3.3}, "range_in_decades": 1.6}}}]}, {"charge": "0", "start": {"vacant_O_site_in_the_perfect_film": {"its_metals_(and_how_many_O_each_has)": "Ga at 1.83 Å (4 O), In at 2.11 Å (5 O), In at 2.16 Å (6 O)", "Bader_charge_e": -1.28, "electron's_potential_energy_over_the_mean_at_O_eV": -0.16}, "trapped_electrons": {"of_the_highest_filled_level": "Ga with 3 O has 24% (and gains 0.73 e), In with 4 O has 14% (and gains 0.41 e)", "closest_of_those_metals": "Ga–In at 2.95 Å, against 3.33 in the perfect film"}}, "search": "12 relaxations at neighbouring places, 12 NEBs and 9 saddles", "ionising": "It can give electrons to the conduction band. In r²SCAN the lowest such way found has its top 0.22 eV over the start. That is only an upper bound, and has no rate, since the band lies well over its true edge at this k-point. That way is lower than any hop that was found at this charge, so in r²SCAN it would probably ionise first.", "hops": [{"hop": "the vacancy moves", "saddles_on_the_way": 1, "film's_change": {"furthest_move": "O by 3.36 Å", "move_over_0.5_Å": "1 O", "bonds_broken": "3 In–O", "bonds_made": "2 In–O and 1 Ga–O"}, "saddle": {"its_unstable_mode_moves_most": "O", "moving_O's_metals": "Ga at 1.95 Å (4 O), In at 2.16 Å (5 O), In at 2.22 Å (6 O)", "atoms_within_3.5_Å_of_the_moving_O_xyz": "O 0.00 0.00 0.00; Ga 0.56 -1.52 1.09; In -0.75 1.43 -1.43; In -1.44 0.59 1.58; O -0.25 -0.75 2.56; O -2.39 -1.22 0.57; O 2.71 0.98 -0.24; O -2.44 1.65 -0.03; In -1.75 -2.03 -1.25; O -1.64 -0.10 -2.62; O 2.45 -1.60 1.28; Ga 2.95 0.14 1.42", "imaginary_wavenumber_cm⁻¹": 125}, "end": {"trapped_electrons": {"of_the_highest_filled_level": "In with 4 O has 23% (and gains 0.68 e), In with 4 O has 15% (and gains 0.43 e)", "closest_of_those_metals": "In–In at 2.92 Å, against 3.39 in the perfect film"}, "metals_about_the_emptied_site": "In3"}, "end_over_the_start_eV": {"r²SCAN": -0.81, "HSE06": -0.79, "DD-PBE0": -0.78, "HISS": -0.78, "HSE06, relaxed": -0.78}, "barrier_eV": {"r²SCAN": 1.44, "HSE06": 1.56, "DD-PBE0": 1.68, "HISS": 1.82, "HSE06, relaxed": 1.58}, "barrier's_range_across_methods": {"eV": 0.37, "percent_of_their_mean": 23}, "zero-point_change_eV": -0.02, "rates": {"100 °C": {"prefactor_THz": 110.0, "log10_of_the_rate_per_second": {"DD-PBE0": -8.7, "HISS": -10.5}, "range_in_decades": 1.8}, "250 °C": {"prefactor_THz": 110.0, "log10_of_the_rate_per_second": {"DD-PBE0": -2.2, "HISS": -3.5}, "range_in_decades": 1.3}, "400 °C": {"prefactor_THz": 110.0, "log10_of_the_rate_per_second": {"DD-PBE0": 1.5, "HISS": 0.4}, "range_in_decades": 1.0}}, "notes": ["At the saddle, in r²SCAN, HSE06 and relaxed HSE06, the highest filled level lies over the conduction edge or within 0.3 eV of it, so in a larger cell the band may take its electrons.", "At the saddle, the program warns of gap_may_close in HSE06 and relaxed HSE06."]}, {"hop": "the vacancy moves", "saddles_on_the_way": 1, "film's_change": {"furthest_move": "O by 3.41 Å", "move_over_0.5_Å": "1 O", "bonds_broken": "1 In–O and 2 Ga–O", "bonds_made": "1 In–O and 1 Ga–O"}, "saddle": {"its_unstable_mode_moves_most": "O", "moving_O's_metals": "Ga at 2.03 Å (4 O), In at 2.05 Å (4 O), Ga at 2.12 Å (4 O)", "atoms_within_3.5_Å_of_the_moving_O_xyz": "O 0.00 0.00 0.00; Ga -0.68 -0.50 1.85; In -0.21 -1.69 -1.14; Ga 1.59 1.24 -0.63; O 1.34 2.13 1.00; O 1.12 -0.60 2.55; O 0.14 -3.05 0.46; Ga 1.46 1.20 2.63; In 2.04 -2.33 1.26; O -1.44 2.89 1.01; O -2.26 -1.73 -1.90", "imaginary_wavenumber_cm⁻¹": 274}, "end": {"trapped_electrons": {"of_the_highest_filled_level": "Ga with 3 O has 24% (and gains 0.77 e), In with 4 O has 13% (and gains 0.40 e)", "closest_of_those_metals": "Ga–In at 2.86 Å, against 3.51 in the perfect film"}, "metals_about_the_emptied_site": "InGa2"}, "end_over_the_start_eV": {"r²SCAN": -0.83, "HSE06": -0.83, "DD-PBE0": -0.85, "HISS": -0.93, "HSE06, relaxed": -0.84}, "barrier_eV": {"r²SCAN": 1.62, "HSE06": 1.9, "DD-PBE0": 2.06, "HISS": 2.48, "HSE06, relaxed": 1.9}, "barrier's_range_across_methods": {"eV": 0.86, "percent_of_their_mean": 43}, "zero-point_change_eV": -0.1, "rates": {"100 °C": {"prefactor_THz": 520.0, "log10_of_the_rate_per_second": {"DD-PBE0": -13.0, "HISS": -18.7, "HSE06, relaxed": -10.9}, "range_in_decades": 7.8}, "250 °C": {"prefactor_THz": 350.0, "log10_of_the_rate_per_second": {"DD-PBE0": -5.3, "HISS": -9.3, "HSE06, relaxed": -3.7}, "range_in_decades": 5.6}, "400 °C": {"prefactor_THz": 300.0, "log10_of_the_rate_per_second": {"DD-PBE0": -0.9, "HISS": -4.1, "HSE06, relaxed": 0.3}, "range_in_decades": 4.3}}, "notes": ["At the saddle, in r²SCAN and HSE06, the highest filled level lies over the conduction edge or within 0.3 eV of it, so in a larger cell the band may take its electrons."]}]}], "note_on_the_runs": "A run of rough relaxations has up to four, with the time of all and the steps of the longest.", "run_times": ["rough r²SCAN relaxations of a search, in our DFT code, 6 runs (179 atoms): 237 to 529 s each on 8 vCPUs (AMD EPYC).", "rough r²SCAN bands, with their saddles and descents, in our DFT code, 125 runs (179 atoms): 132 to 2,061 s each on 8 vCPUs (AMD EPYC, AMD EPYC 9755, Intel Xeon).", "rough r²SCAN relaxations of a search, in our DFT code, 8 runs (179 atoms): 332 to 2,056 s each on 4 vCPUs (AMD EPYC, Intel Xeon).", "r²SCAN saddle search and single point, in our DFT code, 8 runs (179 atoms): 201 to 784 s each on 8 vCPUs (AMD EPYC, AMD EPYC 9755, Intel Xeon).", "a rough r²SCAN saddle and its descents, in our DFT code, 10 runs (179 atoms): 309 to 851 s each on 4 vCPUs (AMD EPYC, AMD EPYC 9755, Intel Xeon).", "single points in HSE06, DD-PBE0, HISS, with the search for lower states, in our DFT code, 8 runs (179 atoms): 39 to 194 s each on one H100.", "HSE06 saddle search and single point, in our DFT code, 4 runs (179 atoms): 29 to 32 s each on one H100.", "r²SCAN relaxation and single point, in our DFT code, 5 runs (179 atoms): 304 to 462 s each on 8 vCPUs (AMD EPYC, AMD EPYC 9755, Intel Xeon).", "HSE06 relaxation and single point, in our DFT code, 4 runs (179 atoms): 21 to 23 s each on one H100.", "the whole cell's rough r²SCAN force constants, by finite differences, in our DFT code, 9 runs (179 atoms): 185 to 237 s each on one H100.", "the whole cell's rough r²SCAN force constants, by finite differences, in our DFT code, 2 runs (179 atoms): 187 to 202 s each on one H200.", "single points in HSE06, DD-PBE0, HISS, with the search for lower states, in our DFT code, 2 runs (179 atoms): 45 to 139 s each on one H200.", "HSE06 saddle search and single point, in our DFT code (179 atoms): 38 s on one H200.", "HSE06 relaxation and single point, in our DFT code (179 atoms): 26 s on one H200.", "single points in r²SCAN, HSE06, DD-PBE0, HISS, with the search for lower states, in our DFT code, 6 runs (179 atoms): 57 to 63 s each on one H100."]}